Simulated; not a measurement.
{"material": "P6₃/mmc InSe(0001) on C2/m BiSe₂(10-1)", "family": "junctions of semiconductors and insulators", "design": {"substrate": "BiSe2", "film": "InSe", "fit": 1}, "method": "One abrupt interface between two stoichiometric slabs in vacuum, at 0 K, with the film strained to the substrate. Indices are on the axes of each space group's standard setting. Each crystal was relaxed beforehand in r²SCAN+rVV10 in VASP. The learned potential PET-MAD ranked its faces and endings, and with D3 chose the arrangement, and but for magnetic metals and some other magnets set the film's thinning and inner displacements and each slab's far face, which DFT holds as they are. r²SCAN+rVV10 in our DFT code (PAW, 480 eV, dipole correction) relaxed up to 6 Å on each side of the interface, and the same atoms of each slab alone, for up to three pairs of endings. The values are those of the pair with the highest work of separation less the cost of its two cuts, which is the potential's less what the bare slabs gain in DFT. Band edges are those of the unstrained bulk crystals in HSE06, plus any spin–orbit shift, lined up by the atoms' potentials in each slab's middle, and followed to the interface along any field there. The spin–orbit shifts of BiSe₂ are HSE06's own, on that build. They're how far the whole zone's edges move, against the mean potential, when the coupling is turned on. The spin–orbit shifts of InSe are from r²SCAN in VASP.", "check_against_measurements": {"summary": "The valence offsets were compared with published measurements on 103 pairs, whatever face was measured, and the conduction offsets on 40, many of them derived from measured gaps. They were 0.91 and 0.93 eV off (root mean square). Half of the valence offsets were within 0.38 eV, but 19 missed by over 1 eV, and the worst by 3.9 eV. Sorted afterwards, those with a face that is said to be made neutral by a partly filled plane, or with a warning of a field, did no better than predicting no change, and those with a gap of over 6 eV were about 1.2 eV off. The work and the dipole are unchecked. About a fifth of the library was added after this comparison: most of its magnets, ordered alloys and semimetals, every crystal of over 24 atoms, and those with Pr, Nd or a noble gas.", "properties": {"valence offset": {"bar": "missed, with a mean error in a change of 0.92 eV, against a bar of 0.35 and 1.76 for predicting no change", "least_change_taken_as_resolved": "0.95 eV"}, "conduction offset": {"bar": "missed, with a mean error in a change of 0.70 eV, against a bar of 0.35 and 1.42 for predicting no change", "least_change_taken_as_resolved": "0.95 eV"}}}, "known_limit": "Our DFT code often warns that a k-mesh, which is shifted off Γ, lacks the crystal's symmetry. For 107 bulk crystals with that warning, the HSE06 gaps were within 0.1 eV of VASP's. Its effect on the slabs is untested.", "warnings": ["Nothing tests how far the two crystals would react in time, or whether this interface could be grown. Other faces, endings or oxygen contents can give very different values."], "caution": "Some of these results are doubtful; see the notes after them.", "substrate": {"formula": "BiSe2", "space_group": "C2/m", "lattice_lengths_A": [16.756, 4.162, 12.138], "face": "(10-1)", "cells_in_the_ending": 1, "outer_planes_before_relaxing": "Bi, Se at 0.4 Å, Se at 1.0 Å, BiSe at 1.4 Å", "on_the_relaxed_bare_face": "each element's outermost atom lies at a depth of 0.0 Å for Se and 1.6 Å for Bi", "hse06_gap_eV": 0.7, "r2scan_rvv10_gap_without_spin_orbit_coupling_eV": 1.05, "spin_orbit_coupling_included": true, "bare_ionisation_energy_eV": 5.77, "bare_electron_affinity_eV": 5.06}, "film": {"formula": "InSe", "space_group": "P6_3/mmc", "lattice_lengths_A": [4.026, 4.026, 16.911], "face": "(0001)", "cells_in_the_ending": 1, "outer_planes_before_relaxing": "Se, In at 1.3 Å", "on_the_relaxed_bare_face": "each element's outermost atom lies at a depth of 0.0 Å for Se and 1.3 Å for In", "note": "The lattice lengths are the unstrained crystal's, and the bare levels the strained film's.", "hse06_gap_eV": 1.12, "r2scan_rvv10_gap_without_spin_orbit_coupling_eV": 0.81, "spin_orbit_coupling_included": true, "bare_ionisation_energy_eV": 5.69, "bare_electron_affinity_eV": 4.56}, "fit": "4 cells of InSe(0001) on 1 of BiSe₂(10-1), with [11-20] along [010], in 56.0 Å² and 96 atoms; the film is strained by +3.4% and −3.5% in the plane and +0.0% along its normal", "values": {"valence_offset_eV": -0.26, "conduction_offset_eV": 0.16, "work_of_separation_J_per_m2": 0.2, "shortest_distance_across_A": 3.1, "interface_dipole_eV": -0.34, "alignment": "straddling (type I), with the lower conduction edge in BiSe₂ and the higher valence edge in BiSe₂"}, "standard_errors": {}, "definitions": {"valence_offset_eV": "The film's valence edge less the substrate's.", "conduction_offset_eV": "The film's conduction edge less the substrate's.", "work_of_separation_J_per_m2": "The energy to part the interface into two relaxed slabs, with the film still strained.", "shortest_distance_across_A": "The shortest distance between an atom of the substrate and one of the film.", "interface_dipole_eV": "How far joining raises the film's levels against the substrate's, from where a common vacuum level puts them."}, "search": ["the learned potential PET-MAD, with D3's dispersion, relaxed 32 placings, and has a work of separation of 0.22 J/m² for this one", "BiSe₂ ends, before relaxing and in one cell of its face, in Bi, Se at 0.4 Å, Se at 1.0 Å, BiSe at 1.4 Å", "InSe ends, before relaxing and in one cell of its face, in Se, In at 1.3 Å"], "other_endings": [], "bonding": "shortest distance across 3.10 Å (Se–Se, the film's atom first); contacts within 1.17 times their covalent radii and 0.7 Å of both atoms' shortest: none", "structure": {"cell_A": [[4.162, 0.0, 0.0], [0.0, 13.454, 0.0], [0.0, 0.0, 61.44]], "symbols": "Bi Se Se Bi Se Se Se Se Bi Se Se Bi Bi Se Se Bi Se Se Se Se Bi Se Se Bi Bi Se Se Bi Se Se Se Se Bi Se Se Bi Bi Se Se Bi Se Se Se Se Bi Se Se Bi Se In In Se Se In In Se Se In In Se Se In In Se Se In In Se Se In In Se Se In In Se Se In In Se Se In In Se Se In In Se Se In In Se Se In In Se", "substrate_atoms": 48, "positions_from_the_learned_potential_A": [[0.01, 1.25, 6.98], [4.15, 5.61, 6.6], [4.15, 12.26, 7.61], [2.06, 6.59, 8.15], [4.16, 8.8, 8.13], [2.09, 1.56, 8.84], [2.08, 3.75, 9.7], [0.0, 9.66, 10.33], [2.08, 11.8, 10.4], [0.0, 6.31, 10.87], [0.0, 0.22, 11.42], [0.0, 3.77, 11.8], [2.08, 7.38, 12.67], [2.08, 10.9, 13.05], [2.08, 4.82, 13.62], [4.16, 12.74, 13.98], [2.08, 1.45, 14.09], [4.16, 7.42, 14.76], [0.0, 9.57, 15.72], [2.08, 2.09, 16.38], [0.0, 4.25, 16.5], [2.08, 12.17, 16.85], [2.08, 6.09, 17.43], [2.08, 9.61, 17.81], [0.0, 13.22, 18.67], [4.16, 3.29, 19.05], [0.0, 10.67, 19.63], [2.08, 5.13, 19.98], [0.0, 7.29, 20.1], [2.08, 13.26, 20.76], [2.08, 1.96, 21.72], [4.16, 7.93, 22.39], [2.08, 10.09, 22.5], [0.0, 4.56, 22.86], [0.0, 11.93, 23.43], [0.0, 2.0, 23.81], [2.18, 5.64, 24.75], [2.1, 9.18, 25.05], [2.08, 3.04, 25.58], [0.0, 11.08, 25.99], [2.1, 13.19, 26.25], [0.03, 5.77, 26.75], [1.61, 8.3, 28.21], [2.06, 0.7, 28.42], [4.04, 2.99, 28.04], [2.68, 9.49, 30.01], [2.01, 4.11, 29.64], [3.62, 6.89, 29.4], [2.03, 0.11, 54.84], [4.11, 1.17, 53.58], [4.1, 1.17, 50.78], [2.02, 0.11, 49.52], [4.1, 1.15, 46.38], [2.02, 0.09, 45.12], [2.02, 0.08, 42.32], [4.11, 1.14, 41.05], [2.02, 0.1, 37.92], [4.11, 1.16, 36.65], [4.11, 1.15, 33.84], [2.03, 0.1, 32.55], [4.11, 10.2, 54.84], [2.03, 11.26, 53.58], [2.02, 11.26, 50.78], [4.1, 10.2, 49.52], [2.02, 11.24, 46.38], [4.1, 10.18, 45.12], [4.11, 10.17, 42.32], [2.02, 11.23, 41.05], [4.11, 10.19, 37.92], [2.02, 11.26, 36.66], [2.05, 11.29, 33.88], [4.12, 10.2, 32.64], [2.03, 6.84, 54.84], [4.11, 7.9, 53.58], [4.1, 7.9, 50.78], [2.02, 6.84, 49.52], [4.1, 7.88, 46.38], [2.02, 6.82, 45.12], [2.02, 6.81, 42.32], [4.11, 7.87, 41.05], [2.02, 6.83, 37.92], [4.11, 7.89, 36.67], [4.08, 7.9, 33.88], [2.0, 6.8, 32.62], [4.11, 3.47, 54.84], [2.03, 4.54, 53.58], [2.02, 4.53, 50.78], [4.1, 3.47, 49.52], [2.02, 4.51, 46.38], [4.1, 3.45, 45.12], [4.11, 3.44, 42.32], [2.02, 4.51, 41.05], [4.11, 3.47, 37.92], [2.02, 4.52, 36.66], [2.02, 4.46, 33.87], [4.1, 3.46, 32.59]], "relaxed_positions_A": [[0.01, 1.25, 6.98], [4.15, 5.61, 6.6], [4.15, 12.26, 7.61], [2.06, 6.59, 8.15], [4.16, 8.8, 8.13], [2.09, 1.56, 8.84], [2.08, 3.75, 9.7], [0.0, 9.66, 10.33], [2.08, 11.8, 10.4], [0.0, 6.31, 10.87], [0.0, 0.22, 11.42], [0.0, 3.77, 11.8], [2.08, 7.38, 12.67], [2.08, 10.9, 13.05], [2.08, 4.82, 13.62], [4.16, 12.74, 13.98], [2.08, 1.45, 14.09], [4.16, 7.42, 14.76], [0.0, 9.57, 15.72], [2.08, 2.09, 16.38], [0.0, 4.25, 16.5], [2.08, 12.17, 16.85], [2.08, 6.09, 17.43], [2.08, 9.61, 17.81], [0.0, 13.22, 18.67], [4.16, 3.29, 19.05], [0.0, 10.67, 19.63], [2.08, 5.13, 19.98], [0.0, 7.29, 20.1], [2.08, 13.26, 20.76], [2.08, 1.96, 21.72], [4.16, 7.93, 22.39], [2.08, 10.09, 22.5], [0.0, 4.56, 22.86], [0.0, 11.93, 23.43], [0.0, 2.0, 23.81], [2.16, 5.64, 24.72], [2.1, 9.17, 25.06], [2.07, 3.05, 25.57], [0.0, 11.07, 25.99], [2.1, 13.19, 26.22], [0.02, 5.79, 26.72], [1.61, 8.33, 28.22], [2.05, 0.69, 28.39], [4.03, 3.0, 28.03], [2.69, 9.47, 30.02], [2.0, 4.11, 29.64], [3.62, 6.88, 29.37], [2.03, 0.11, 54.85], [4.12, 1.17, 53.58], [4.1, 1.17, 50.79], [2.02, 0.11, 49.52], [4.11, 1.15, 46.39], [2.02, 0.09, 45.12], [2.02, 0.08, 42.33], [4.11, 1.14, 41.06], [2.02, 0.1, 37.93], [4.11, 1.16, 36.66], [4.12, 1.15, 33.86], [2.04, 0.11, 32.57], [4.12, 10.2, 54.85], [2.03, 11.26, 53.58], [2.02, 11.26, 50.79], [4.1, 10.2, 49.52], [2.02, 11.24, 46.39], [4.1, 10.18, 45.12], [4.11, 10.17, 42.33], [2.02, 11.23, 41.06], [4.11, 10.19, 37.93], [2.02, 11.26, 36.67], [2.06, 11.3, 33.9], [4.14, 10.22, 32.66], [2.03, 6.84, 54.85], [4.12, 7.9, 53.58], [4.1, 7.9, 50.79], [2.02, 6.83, 49.52], [4.11, 7.88, 46.39], [2.02, 6.82, 45.12], [2.02, 6.81, 42.33], [4.11, 7.87, 41.06], [2.02, 6.83, 37.93], [4.1, 7.89, 36.67], [4.08, 7.9, 33.88], [2.0, 6.81, 32.63], [4.12, 3.47, 54.85], [2.03, 4.53, 53.58], [2.02, 4.53, 50.79], [4.1, 3.47, 49.52], [2.02, 4.51, 46.39], [4.1, 3.45, 45.12], [4.11, 3.44, 42.33], [2.02, 4.5, 41.06], [4.11, 3.46, 37.93], [2.02, 4.52, 36.67], [2.02, 4.48, 33.88], [4.1, 3.46, 32.61]], "largest_force_eV_per_A": 0.022}, "notes_on_the_results": {"warnings": ["The joined cell has rearranged, moving an atom of Bi in BiSe₂ by 1.9 Å, and another search could end elsewhere.", "Alone, the slab of BiSe₂ has rearranged, moving an atom of Se by 3.0 Å. Its bare levels are that slab's, and the work is measured against it.", "The comparison with measurements had no search of the whole zone, and took every spin–orbit shift from r²SCAN, so it doesn't test how the edges of BiSe₂ are found here."]}, "run_times": ["structure search with the learned potential PET-MAD and D3 (96 atoms): 112 s on 16 vCPUs (Intel Xeon).", "r²SCAN+rVV10 potentials and edges of a bulk crystal in our DFT code, 2 runs (8 to 12 atoms): 8 to 14 s each on 16 vCPUs (AMD EPYC, Intel Xeon).", "HSE06 band edges of a bulk crystal in our DFT code, 2 runs (8 to 12 atoms): 14 to 15 s each on 16 vCPUs (AMD EPYC, Intel Xeon).", "r²SCAN+rVV10 relaxation of a slab in our DFT code, 3 runs (48 to 96 atoms): 46 to 276 s each on 16 vCPUs (AMD EPYC, Intel Xeon).", "r²SCAN+rVV10 single point of a slab in our DFT code, 3 runs (48 to 96 atoms): 51 to 147 s each on 16 vCPUs (AMD EPYC).", "HSE06 band edges of BiSe₂, at listed points and over the zone, in our DFT code (12 atoms): 23 s on 16 vCPUs (AMD EPYC).", "HSE06 band edges of BiSe₂ over the zone, without and with spin–orbit coupling, each started from r²SCAN, in our DFT code (12 atoms): 514 s on 16 vCPUs (Intel Xeon).", "HSE06 band edges of InSe, at listed points and over the zone, in our DFT code (8 atoms): 12 s on 16 vCPUs (Intel Xeon)."]}